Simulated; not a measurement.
{"property": "nucleation of a metal on a surface: a small cluster, flat against heaped", "metal": "Pt", "atoms": 5, "substrate": "bare tetragonal W₂N(001), of the β-Mo₂N type", "series": ["Pt clusters on bare tetragonal W₂N(001), of the β-Mo₂N type, by the number of atoms", "Clusters of 5 atoms on bare tetragonal W₂N(001), of the β-Mo₂N type, by the metal", "Clusters of 5 Pt atoms, by the substrate"], "slab": "The slab was cut from the bulk crystal, with 4 atomic layers. The lowest 2 are held at the bulk's places. Its cell has 96 atoms. This ordered crystal is a model of the cubic phase, whose N atoms are disordered. So a structure in which the slab's atoms have moved far can count some of that gain as binding.", "method": "Plane-wave PAW DFT, with a dipole correction, a 3×3 k-mesh and 0.15 eV of Gaussian smearing, from which the energies are extrapolated to none. PBEsol (cutoff 510 eV) chose the structures. r²SCAN+rVV10 (570 eV) and RPBE (510 eV) relaxed those again wherever they give a value, with no wider search. All are on r²SCAN+rVV10's lattice. In the DFT code each final energy had a search for lower electronic states with collinear spins, which doesn't try every magnetic order. There is no spin–orbit, zero-point or thermal term, and no vibrations were calculated. The free atom is in each method's lowest state, which needn't be the real atom's.", "search": "The learned potentials PET-MAD-S v1.6.0 and PET-OMat-S v1.0.0 (with D3) and a third one relaxed 530 random, grown and altered starts, and any that split or came within 4.3 Å of its periodic image was dropped. PBEsol at 450 eV on a 2×2 k-mesh shifted off Γ began to relax 19 of their low structures, and went on with 4, of which 4 had the full settings. A potential also chose some of the relaxations' steps, but every structure here ends on DFT's own forces (at most 0.06 eV/Å, or 0.08 in the other relaxed methods).", "definitions": "A cluster is heaped if an atom sits on top of others, or stands over 1.2 Å above one and clearly further from the slab, so an upright one counts. Any other is called flat, and can be tilted, puckered or even three-dimensional. Either may be a saddle. One under which a bond of the slab has parted counts apart, as reacted. Reactions, alloying and defects weren't searched for. But for their difference, the energies are of the lower of flat and heaped, and a positive binding is a gain.", "known_errors": "This method missed our own marks against measurements. In r²SCAN+rVV10, dimers' binding on metals had a median error of 47% (0.09 eV; always guessing the measured median gives 34%), too strong in 6 of 14, with the right sign in 10 of 11 changes over 0.1 eV. Lone atoms' binding, nearly all on metals, had a median error of 26% (0.53 eV; always guessing the measured median gives 15%), too strong in 21 of 26, with the right sign in 48 of 62 changes over 0.1 eV. Whether the flat cluster of six is the lower gave the observed wetting in 50 of 59 pairs, and wrongly said 'wets' in 9 and 'does not wet' in 0, while guessing that metals alone are wetted gets 50. No nitride, silica or passivated face was among these. A search of twice the effort from another seed, on 25 random pairs of this sort, ended over 0.1 eV lower for 8 of 129 structures and as much higher for 1 (by at most 1.2 eV, or 11% of that one's binding against free atoms). It found 6 forms that the first hadn't, and missed 3. With a denser mesh (and a metal one layer thicker) or a wider sheet, the binding per atom of 12 clusters of four against free atoms moved by at most 0.09 eV (2%). Heaped less flat moved by at most 0.11 eV (10% of its mean size), but for one case whose new search missed the lowest heap, by 2.0 eV.", "doubts": ["Some of these results are doubtful; see the notes after them."], "energies_eV": {"heaped less flat, for the whole cluster (positive if flat is lower)": {"PBEsol": 2.51, "r²SCAN+rVV10": 2.66, "RPBE": 2.3}, "binding per atom, against lone adatoms": {"PBEsol": -0.07, "r²SCAN+rVV10": -0.03, "RPBE": -0.16}, "binding of the last atom, against a lone adatom": {"PBEsol": 0.41, "r²SCAN+rVV10": 0.49, "RPBE": 0.27}, "energy per atom over the bulk metal": {"PBEsol": -0.36, "r²SCAN+rVV10": -0.45, "RPBE": -0.55}, "binding per atom, against free atoms": {"PBEsol": 6.77, "r²SCAN+rVV10": 6.56, "RPBE": 5.38}, "binding against two clusters, of 3 and 2 atoms": {"PBEsol": 1.84, "r²SCAN+rVV10": 2.03}}, "agreement_on_the_sign": {"heaped less flat, for the whole cluster (positive if flat is lower)": "all 3 methods agree", "binding per atom, against lone adatoms": "too close to tell, as a value is within 0.04 eV of zero"}, "reacted_over_the_lowest_intact_in_PBEsol_eV": -0.19, "structures_in_PBEsol": {"surface_cell_ang": [[12.1, 0.0], [0.0, 12.1]], "flat": {"shape": "planar", "raised_atoms": 0, "distances_between_neighbours_ang": [2.7, 2.78, 2.79, 2.89], "each_atom's_nearest_in_the_slab_ang": ["W 2.60, W 2.64, W 2.75, W 2.89", "N 2.39", "W 2.62, W 2.62, W 2.74, W 2.87", "W 2.59, W 2.60, W 2.81", "W 2.66, W 2.67, W 2.68, W 2.77"], "heights_over_the_clean_slab's_highest_atom_but_H_ang": [1.46, 1.88, 1.47, 1.47, 1.47], "largest_move_of_a_slab_atom_but_H_ang": 0.5, "bader_charge_e": -3.06, "atoms'_Hirshfeld_moments_muB": [0.0, 0.0, 0.0, 0.0, 0.0], "moment_of_the_cell_muB": 0.0, "work_function_eV": 4.67, "binding_within_the_cluster_lifted_off_and_frozen_eV": 10.4, "binding_of_that_frozen_cluster_to_the_slab_eV": 23.47, "distance_to_its_periodic_image_ang": 6.6, "atoms_from_its_middle_ang": ["Pt -2.73 0.17 -0.09", "Pt 0.01 -0.15 0.33", "Pt 2.76 0.09 -0.08", "Pt -0.06 2.71 -0.08", "Pt 0.02 -2.82 -0.08"], "nearest_slab_atoms_ang": ["N -0.02 0.15 -2.05", "W 1.64 1.75 -1.77", "W -1.51 1.61 -1.93", "W -1.61 -1.52 -1.73", "W 1.43 -1.35 -1.82", "W 1.47 -4.28 -1.77", "W 4.36 -1.36 -1.77", "W -4.40 1.55 -1.78", "W -1.41 -4.39 -1.86", "W -1.44 4.48 -1.78", "W 4.49 1.52 -1.86", "W -4.47 -1.31 -1.85", "W 1.42 4.59 -1.86", "N -3.09 3.19 -1.55", "N 3.08 -2.98 -1.54"]}, "heaped": {"shape": "three-dimensional", "raised_atoms": 1, "distances_between_neighbours_ang": [2.53, 2.54, 2.62, 2.74, 2.85, 3.02], "each_atom's_nearest_in_the_slab_ang": ["W 2.50, W 2.63", "W 2.55, W 2.70, W 2.81, W 2.85", "N 2.04", "W 2.65, W 2.70, W 2.72, W 2.80", "W 3.71"], "heights_over_the_clean_slab's_highest_atom_but_H_ang": [1.87, 1.45, 1.58, 1.44, 3.42], "largest_move_of_a_slab_atom_but_H_ang": 0.39, "bader_charge_e": -2.29, "atoms'_Hirshfeld_moments_muB": [0.0, 0.0, 0.0, 0.0, 0.0], "moment_of_the_cell_muB": 0.0, "work_function_eV": 4.49, "binding_within_the_cluster_lifted_off_and_frozen_eV": 13.17, "binding_of_that_frozen_cluster_to_the_slab_eV": 18.18, "distance_to_its_periodic_image_ang": 6.4, "atoms_from_its_middle_ang": ["Pt -0.56 -1.05 -0.08", "Pt 1.09 -3.54 -0.50", "Pt -1.66 1.44 -0.37", "Pt 1.10 2.17 -0.51", "Pt 0.02 0.98 1.46"], "nearest_slab_atoms_ang": ["N -2.06 2.56 -2.02", "W -0.52 -2.45 -2.15", "W -0.18 0.46 -2.20", "W 2.72 0.91 -2.20", "W -3.47 0.70 -2.16", "W 2.67 -2.33 -2.33", "W -0.26 3.80 -2.18", "W 2.62 3.75 -2.24", "W 2.62 -5.20 -2.17", "W -0.29 -5.29 -2.28", "N 1.34 -0.82 -2.31"]}, "reacted": {"shape": "planar", "distances_between_neighbours_ang": [2.65, 2.67, 2.72, 2.83, 2.85], "each_atom's_nearest_in_the_slab_ang": ["N 2.01", "W 2.65, W 2.69, W 2.77, W 2.78", "N 2.02", "N 2.01", "W 2.66, W 2.66, W 2.70, W 2.74"], "heights_over_the_clean_slab's_highest_atom_but_H_ang": [1.42, 1.41, 1.18, 1.33, 1.2], "slab_bonds_parted": {"N–W": 9}, "largest_move_of_a_slab_atom_but_H_ang": 2.05, "bader_charge_e": -2.42, "atoms'_Hirshfeld_moments_muB": [0.0, 0.0, 0.0, 0.0, 0.0], "moment_of_the_cell_muB": 0.0, "work_function_eV": 4.77, "distance_to_its_periodic_image_ang": 6.8, "atoms_from_its_middle_ang": ["Pt -1.64 0.50 0.11", "Pt 1.08 0.62 0.10", "Pt 1.08 -2.05 -0.13", "Pt 1.22 3.26 0.02", "Pt -1.75 -2.32 -0.11"], "nearest_slab_atoms_ang": ["N 1.16 5.26 -0.22", "N -3.62 0.59 -0.22", "N 1.17 -4.07 -0.25", "W 2.65 2.05 -1.67", "W 2.73 -0.72 -1.54", "W -0.40 2.05 -1.56", "W -0.42 -0.71 -1.82", "W -0.36 -4.14 -1.46", "W -3.56 -0.94 -1.48", "W -3.37 -3.95 -1.60", "W 2.56 -4.00 -1.56", "W 2.64 5.25 -1.48", "W -0.25 5.15 -1.55", "W -3.46 1.99 -1.54", "W -1.93 -2.50 -3.31"]}}, "lone_adatom": {"binding_against_the_free_atom_eV": {"PBEsol": 6.84, "r²SCAN+rVV10": 6.59, "RPBE": 5.54}, "in_PBEsol": {"each_atom's_nearest_in_the_slab_ang": ["W 2.67, W 2.67, W 2.74, W 2.75"], "heights_over_the_clean_slab's_highest_atom_but_H_ang": [1.45], "largest_move_of_a_slab_atom_but_H_ang": 0.07, "bader_charge_e": -0.78, "atoms'_Hirshfeld_moments_muB": [0.0], "moment_of_the_cell_muB": 0.0, "work_function_eV": 4.15}}, "free_atom's_unpaired_electrons": {"PBEsol": 2.0, "r²SCAN+rVV10": 2.0, "RPBE": 2.0}, "bulk_metal_cohesive_energy_eV": {"PBEsol": 6.41, "r²SCAN+rVV10": 6.11, "RPBE": 4.83}, "clean_slab_in_PBEsol": {"work_function_eV": 4.0}, "other_runs": "Those of the lone adatom, the clean slab and the other references are in this pair's record of two atoms, and each smaller cluster's in its own.", "notes_on_the_results": {"doubts": ["With 2, 3, 4 and 5 Pt a reacted structure lies lower in PBEsol, so the intact ones that the energies use are only metastable.", "The program questioned the state or energy of the flat cluster in r²SCAN+rVV10 (unconfirmed_state) and the free atom in PBEsol (fractionally_occupied_shell).", "The clean slab is magnetic in r²SCAN+rVV10, which may be an artefact, and the energies there include whatever of that magnetism the metal quenches."]}, "run_times": ["relaxations with a learned potential, and not DFT, 5 runs (101 atoms): 1 to 36 s each on one shared H100.", "search for a cluster's structures on the learned potential PET-MAD-S v1.6.0 (101 atoms): 1,106 s on 8 vCPUs (AMD EPYC).", "search for a cluster's structures on the learned potential PET-OMat-S v1.0.0 (101 atoms): 1,229 s on 8 vCPUs (AMD EPYC).", "PBEsol points of a first look at a cluster, in the DFT code, 8 runs (101 atoms): 87 to 360 s each on 8 vCPUs (AMD EPYC, AMD EPYC 9755, Intel Xeon).", "PBEsol points of a first look at a cluster (first steps chosen on PET-MAD-S v1.6.0, corrected to them), in the DFT code, 5 runs (101 atoms): 91 to 229 s each on 8 vCPUs (AMD EPYC, AMD EPYC 9755, Intel Xeon).", "PBEsol points of a first look at a cluster (first steps chosen on PET-OMat-S v1.0.0, corrected to them), in the DFT code, 6 runs (101 atoms): 103 to 297 s each on 8 vCPUs (AMD EPYC, Intel Xeon).", "PBEsol points that relax a cluster (first steps chosen on PET-MAD-S v1.6.0, corrected to them), in the DFT code (101 atoms): 160 s on 8 vCPUs (AMD EPYC).", "PBEsol points that relax a cluster (first steps chosen on PET-OMat-S v1.0.0, corrected to them), in the DFT code, 2 runs (101 atoms): 179 to 276 s each on 8 vCPUs (AMD EPYC, Intel Xeon).", "PBEsol points that relax a cluster, with the search for lower states (first steps chosen on PET-MAD-S v1.6.0, corrected to them), in the DFT code (101 atoms): 407 s on 32 vCPUs (AMD EPYC).", "PBEsol points that relax a cluster, with the search for lower states (first steps chosen on PET-OMat-S v1.0.0, corrected to them), in the DFT code, 3 runs (101 atoms): 483 to 713 s each on 32 vCPUs (AMD EPYC, AMD EPYC 9755).", "r²SCAN+rVV10 points that relax a cluster, with the search for lower states (first steps chosen on PET-MAD-S v1.6.0, corrected to them), in the DFT code (101 atoms): 7,194 s on 32 vCPUs (Intel Xeon).", "r²SCAN+rVV10 points that relax a cluster, with the search for lower states, in the DFT code (101 atoms): 6,801 s on 32 vCPUs (AMD EPYC).", "RPBE points that relax a cluster, with the search for lower states (first steps chosen on PET-MAD-S v1.6.0, corrected to them), in the DFT code (101 atoms): 1,040 s on 32 vCPUs (AMD EPYC 9755).", "PBEsol single points of a cluster lifted off its slab, with the search for lower states, in the DFT code, 2 runs (5 atoms): 90 to 140 s each on 8 vCPUs (AMD EPYC).", "r²SCAN+rVV10 points that relax a cluster, with the search for lower states (first steps chosen on PET-OMat-S v1.0.0, corrected to them), in the DFT code (101 atoms): 2,871 s on 32 vCPUs (AMD EPYC 9755).", "RPBE points that relax a cluster, with the search for lower states (first steps chosen on PET-OMat-S v1.0.0, corrected to them), in the DFT code (101 atoms): 842 s on 32 vCPUs (Intel Xeon)."]}